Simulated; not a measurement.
{"formula": "LaRh6Sn4", "space_group": "P-6m2", "property": "orbital make-up of the electronic states", "method": {"name": "r²SCAN, with Löwdin's projections of the states", "program": "our DFT code", "known_error": "In our tests on 61 crystals, our DFT code and VASP agreed within 0.05 eV on a centre and 1 point on a share nine times in ten, but another choice of orbitals often changes a share by 10 to 60% of itself, and typically moves a centre by 0.1 eV, or by 0.3 for an early metal's d and 0.7 for a metal's p."}, "notes": ["Our DFT code projects the states on free atoms' orbitals, made orthogonal by Löwdin's method, and our own script averages over energy, so counts and shares are approximate.", "A shell's centre is the mean energy of the middle 80% of its filled states, over all its element's atoms, and its marks are the means around their 10% and 90% points. Its count includes its share of the bonds, so a formally empty shell has one too.", "Energies are from the Fermi level, and states are counted down to −12 eV, or −17 for La 5d, Sn 5s and Sn 5p. A shell may have gaps between its marks, so its centre is a mean and needn't be a level. Weight in a distant band can pull a mark far out, and the centre too.", "Densities of states are of both spins, and are converged to about 5%, except beside narrow peaks and in dips. Those at the Fermi level are averaged over about 0.1 eV, so beside a steep edge they take in its tail.", "The rest of the states lies in shells that aren't named, such as most elements' outer s, or in no orbital, as between the atoms. Most metals' empty p shells aren't projected on, so their neighbours' counts and shares take in part of that weight.", "The d shell of La is wide enough to take in part of the neighbours' states, so its weight in the filled states and at the Fermi level can be too high.", "The f shell of La is empty in the free atom, so its count is mixed in from other states, and its weight in the filled states and at the Fermi level depends much on the projection.", "These states are calculated without spin–orbit coupling, which would split Sn 5p."], "structure": {"cell": {"a": 7.574, "c": 4.085}, "sites": [["La", "1a", 0, 0, 0], ["Rh", "3j", 0.5333, 0.4667, 0], ["Rh", "3k", 0.2026, 0.7974, 0.5], ["Sn", "1c", "1/3", "2/3", 0], ["Sn", "3k", 0.8024, 0.1976, 0.5]], "relaxed_in": "r²SCAN", "starting_structure": "a guess, made by putting other elements into another crystal's structure, and relaxing or resizing it with learned potentials"}, "values": {"filled_shells": {"La 5d": {"electrons_per_atom": 2.1, "centre_eV": -2.6, "lower_mark_eV": -6.7, "upper_mark_eV": -0.6}, "La 4f": {"electrons_per_atom": 0.2, "centre_eV": -1.66, "lower_mark_eV": -4.2, "upper_mark_eV": -0.4}, "Rh 4d": {"electrons_per_atom": 8.5, "centre_eV": -2.23, "lower_mark_eV": -4.2, "upper_mark_eV": -0.8}, "Sn 5s": {"electrons_per_atom": 1.3, "centre_eV": -8.03, "lower_mark_eV": -9.8, "upper_mark_eV": -3.8}, "Sn 5p": {"electrons_per_atom": 2.5, "centre_eV": -3.52, "lower_mark_eV": -5.8, "upper_mark_eV": -1.1}}, "states_at_the_fermi_level_per_eV_per_atom": 0.38, "mean_states_per_eV_per_atom_in_ranges_from_the_fermi_level": {"−1.5 to 0 eV": 1.14, "−0.3 to 0 eV": 0.42, "0 to 0.3 eV": 0.37, "0 to 1.5 eV": 0.46}, "shares_at_the_fermi_level_percent": {"Rh 4d": 63, "Sn 5p": 15, "La 5d": 9, "Sn 5s": 5, "La 4f": 1, "the rest": 6}, "states_at_the_fermi_level_per_eV_per_atom_of_its_element": {"La 5d": 0.39, "La 4f": 0.052, "Rh 4d": 0.44, "Sn 5s": 0.055, "Sn 5p": 0.16}}, "ground_state": {"method": "r²SCAN", "program": "our DFT code", "energy_above_hull_meV_per_atom": 14, "magnetic_order": "none"}, "notes_on_the_results": {"notes": ["Within 1.5 eV of the Fermi level the density of states, per eV and atom and averaged over about 0.1 eV, is highest (2.11) at the lower end of that range. Within 1.5 eV of the Fermi level it is lowest (0.33) at +1.20 eV."]}, "run_times": {"this_property": ["Our DFT code, r²SCAN single point with density of states (11 atoms, 324 k-points, 1,600-point k-mesh for the density of states): 33 s on 16 vCPUs (AMD EPYC)."]}}